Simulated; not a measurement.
{"formula": "GaAl4P5", "space_group": "Imm2", "property": "band gap", "method": {"name": "HSE06, without phonons or spin–orbit coupling, but for the values that name the coupling", "program": "dft", "known_error": "In our tests on 150 semiconductors to which it gave 1 to 4 eV, HSE06 missed the measured gap by 0.3 eV on average, and was up to about 1 eV too narrow in ionic ones."}, "notes": ["Coordinates of k are in the reciprocal axes of the conventional cell."], "values": {"band_gap_eV": 2.27, "gap_type": "indirect", "valence_top_at": "Γ", "conduction_bottom_at": "zone-boundary point k = (0, 1, 0)", "least_direct_gap_eV": 2.31, "least_direct_gap_at": "zone-boundary point k = (0, 1, 0)", "band_gap_with_spin_orbit_eV": 2.25}, "structure": {"cell": {"a": 3.872, "b": 19.351, "c": 5.47}, "sites": [["Ga", "2a", 0, 0, 0], ["Al", "4d", 0, 0.1998, 0.0001], ["Al", "4d", 0, 0.4002, 0], ["P", "2b", 0, 0.5, 0.7496], ["P", "4d", 0, 0.0998, 0.7497], ["P", "4d", 0, 0.3, 0.7501]], "relaxed_in": "r²SCAN", "starting_structure": "a guess, made by putting other elements into another crystal's structure, and relaxing or resizing it with learned potentials"}, "ground_state": {"method": "r²SCAN", "program": "dft", "energy_above_hull_meV_per_atom": 2, "band_gap_eV": 1.91, "magnetic_order": "none"}, "notes_on_the_results": {"notes": ["The gap with spin–orbit coupling is HSE06's, less the 0.02 eV that the coupling takes from the gap in r²SCAN on this structure."]}, "run_times": {"this_property": ["HSE06 single point with band energies (10 atoms, 64 k-points, bands at 2 k-points): 62 s on 16 vCPUs (Intel Xeon).", "r²SCAN+SOC single point with band energies (10 atoms, 48 k-points, with a search for the band edges): 77 s on 16 vCPUs (Intel Xeon).", "Together these used 37 vCPU-minutes.", "Of these, the runs added for a study of the band edges with spin–orbit coupling used 21 vCPU-minutes."]}}